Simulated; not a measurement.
{"property": "local vibrational modes of a defect", "host": "zinc-blende BAs", "formula": "BAs", "defect": "Si on a site of As paired with an interstitial H", "symbol": "Si_As–H_i", "charge": "0", "space_group_of_the_host": "F-43m", "series": ["Local modes of an interstitial H paired with another defect, in zinc-blende BAs", "Local modes of Si_As–H_i in zinc-blende BAs, by charge", "Local modes of Si_As–H_i(0) across hosts"], "method": "Every value is calculated by DFT, and not measured, in the plane-wave PAW program VASP 6.6.1, and is in the meta-GGA r²SCAN unless it's under another method's name. The cell has 64 sites, on the lattice of r²SCAN in our DFT code, with a shifted 2×2×2 k-mesh, a cutoff of 500 eV and the PAW files As_GW, B_GW, H_GW and Si. Each run began with a rough one in PBEsol. The form and spin that it starts from were the lowest at this charge in HSE06, in a search of many sites, shapes and spins in our DFT code, on an earlier build, in which this charge is stable for some Fermi levels. That leaves out states whose carrier spreads into the host's bands. Such a search misses a lower form in about 4% of cases. r²SCAN relaxed that start, and moved each light atom (H#2 and Si#1) by ±0.02 Å along three axes. The other force constants began as the perfect supercell's in r²SCAN, with guessed springs for new bonds. Those that a local mode needs were then calculated, by further moves along it, until at least 95% of it lay along calculated moves. That analysis is by our own code. To compare methods, r²SCAN, the screened hybrid HSE06 and the GGAs PBEsol and RPBE were each set to relax the defect in a cell of 64 sites with one k-point, and to move it there along the highest of those modes, up to three (only the highest of a degenerate set), allowing for a small change in their shape. All keep that one lattice. Each method's own would change its values. A stretch's anharmonic levels solve Schrödinger's equation on r²SCAN's curve along that mode alone. That leaves out its coupling to bends, rotation and the neighbours' own motion, which matters most for H between two atoms or in a strong hydrogen bond. There is no dispersion term, spin–orbit coupling, temperature or zero-point expansion of the lattice.", "lab_check": "For modes of H, r²SCAN passed a check against 43 measured lines, mostly stretches, in Si, Ge, III–V and II–VI compounds and oxides. Taking the anharmonic fundamental where one is given, it was 3.3% off on average and 12% at worst, and its changes between defects in one host were 15% off, with the right sign in all 61 that were over 3%. Ten of those stretches have only a harmonic value, which was 5% too high on average. With the same anharmonic shifts, HSE06 was about 4% off (mostly too high), PBEsol 6% (mostly too low) and RPBE 3%. For modes of heavier atoms, r²SCAN passed a check against 45 measured lines in semiconductors, with none in an oxide. It found no mode for one. Its harmonic values of the rest were 2.0% off on average and 9% at worst, and its changes between defects in one host were 8% off, with the right sign in 269 of the 270 that were over 3%. HSE06 was about 2% off, and PBEsol and RPBE 3 to 4% too low. Over both H and heavier atoms, 45 isotope shifts were 4.6% off. Most of the measured lines were read in abstracts, reviews and tables, and no mode in a gap of the host's bands was among them.", "known_error": "No larger cell was tried in this host. In silicon, a cell of this size with this k-mesh mostly gave wavenumbers up to 3% lower than one of 216 sites, and another structure for H beside Pt or Ag. Harder PAW files at 950 eV changed 115 defects' modes by 0.5% on average and 7% at most. Moving every atom changed three defects' by at most 0.2%. A mode near a band's edge can count as local in one cell and not in another, and one can be missed if it's weakly localised, above all in a gap, or if it lies mostly on a displaced neighbour. Under 1,000 cm⁻¹ HSE06's values, which come from its forces, are now and then rough. ", "definitions": "A local mode here lies outside the perfect crystal's phonon bands (over 1% above their top, or in a gap and 2.5% clear of them), and has at least 30% of its kinetic energy on the light atoms and their neighbours. The defect's other atoms may have modes of their own, which are given apart, and only where they were calculated and lie over 2% above the bands. The point group is that of the atoms within about 3 Å of the defect, to 0.05 Å. Modes that it makes degenerate are given as one, at their mean, since the cell's shape and its k-points can split them, and can lower the point group too. Wavenumbers are harmonic unless they're called anharmonic, and are for each element's commonest isotope. Whether a mode shows in infrared absorption or Raman scattering isn't calculated. A light atom's force constants and own wavenumbers are with every other atom held, along its three principal axes, and aren't lines of a spectrum. Its quartiles are those of the wavenumbers among which its kinetic energy along that axis is shared once all atoms move. Inside the host's bands these are rough, since they rest mostly on the perfect crystal's force constants, and are no sharp lines. A small v is a vacancy.", "structure_in_r²SCAN": {"shape": "One Si lies 0.36 Å from a 4-fold site of As, with 1 H at 1.57 Å and 3 B at 1.98 to 2.00 Å. One H lies between the sites, with 1 B at 1.22 Å. Those two atoms are 1.57 Å apart.", "point_group": "Cs", "atoms_Å": {"Si#1": "0.000 0.000 0.000", "H#2": "-0.700 -1.232 -0.679", "B#3": "-1.521 -1.571 -1.518", "B#4": "1.005 0.986 -1.392", "B#5": "-1.392 0.986 1.007", "B#6": "1.024 -1.381 1.026", "As#7": "-0.208 -2.666 -2.642", "As#8": "-2.596 -0.211 -2.595", "As#9": "-0.192 2.174 -2.584", "As#10": "2.186 -0.223 -2.582", "As#11": "-2.583 -0.223 2.187"}, "largest_force_left_eV/Å": 0.009}, "electrons_in_r²SCAN": {"net_spin_μB": 0, "least_gap_within_one_spin_at_the_k_point_eV": 2.05, "energies_of_other_net_spins_above_it_unrelaxed_with_64_sites_and_one_k_point_eV": {"2 μB": 2.04}}, "top_of_the_host's_phonon_bands_in_r²SCAN": "732 cm⁻¹, from the force constants of a perfect cell of 216 sites. Those lack the long-range field of the longest longitudinal optical waves, which may lie higher, or in a gap. Without that field a gap among the optical bands can also close, and a mode in it then isn't listed.", "local_modes": [{"r²SCAN_wavenumber_cm⁻¹": 2602, "degeneracy": 1, "lies": "256% above the host's phonon bands", "motion": "It mainly stretches B#3–H#2.", "shares_of_its_kinetic_energy": {"H#2": 0.96, "B#3": 0.03}, "moves_for_a_longest_of_1": {"H#2": "0.62 0.48 0.62", "B#3": "-0.04 -0.02 -0.04"}, "changes_of_bonds_with_those_moves": {"H#2–B#3": 1.03, "Si#1–H#2": -0.93}, "direction_of_H#2's_move": "6° from a ⟨111⟩ direction", "isotopes_in_r²SCAN": [{"change": "D in place of H at H#2", "wavenumber_cm⁻¹": 1876, "shift_cm⁻¹": -726.1, "ratio_of_H's_to_D's": 1.387}, {"change": "¹⁰B in place of ¹¹B at B#3", "wavenumber_cm⁻¹": 2607, "shift_cm⁻¹": 4.4}], "anharmonic_in_r²SCAN": {"fundamental_cm⁻¹": "not given, as the stretch pulls on the neighbours too hard for one coordinate to describe it, which makes its harmonic value rough too", "change_in_B#3–H#2_in_Å_and_energy_in_eV": ["-0.292 1.517", "-0.146 0.305", "0.000 0.000", "0.146 0.239", "0.292 0.937", "0.438 2.207"]}, "by_method_with_64_sites_and_one_k_point_cm⁻¹": {"r²SCAN": 2620, "HSE06": 2634, "PBEsol": 2439, "RPBE": 2537}, "methods'_range_as_%_of_their_mean": 7.6}, {"r²SCAN_wavenumber_cm⁻¹": 1047, "degeneracy": 1, "lies": "43% above the host's phonon bands", "shares_of_its_kinetic_energy": {"H#2": 0.7, "B#3": 0.23, "Si#1": 0.06}, "moves_for_a_longest_of_1": {"Si#1": "0.03 0.04 0.03", "H#2": "0.26 -0.92 0.31", "B#3": "-0.12 -0.01 -0.12"}, "changes_of_bonds_with_those_moves": {"H#2–B#3": 0.3, "Si#1–H#2": 0.52}, "direction_of_H#2's_move": "24° from a ⟨100⟩ direction", "isotopes_in_r²SCAN": [{"change": "D in place of H at H#2", "wavenumber_cm⁻¹": 854, "shift_cm⁻¹": -192.3, "ratio_of_H's_to_D's": 1.225}, {"change": "³⁰Si in place of ²⁸Si at Si#1", "wavenumber_cm⁻¹": 1045, "shift_cm⁻¹": -1.9}, {"change": "¹⁰B in place of ¹¹B at B#3", "wavenumber_cm⁻¹": 1059, "shift_cm⁻¹": 12.3}], "by_method_with_64_sites_and_one_k_point_cm⁻¹": {"r²SCAN": 1068, "HSE06": 1094, "PBEsol": 1212, "RPBE": 1149}, "methods'_range_as_%_of_their_mean": 12.8}, {"r²SCAN_wavenumber_cm⁻¹": 800, "degeneracy": 1, "lies": "9% above the host's phonon bands", "shares_of_its_kinetic_energy": {"B#4": 0.39, "B#5": 0.36, "Si#1": 0.2}, "moves_for_a_longest_of_1": {"Si#1": "-0.31 -0.01 0.32", "H#2": "-0.12 -0.01 0.12", "B#3": "0.05 0.00 -0.05", "B#4": "0.44 0.39 -0.81", "B#5": "0.78 -0.36 -0.41", "B#6": "0.03 0.00 -0.04"}, "changes_of_bonds_with_those_moves": {"Si#1–B#4": 1.37, "Si#1–B#5": -1.32}, "isotopes_in_r²SCAN": [{"change": "³⁰Si in place of ²⁸Si at Si#1", "wavenumber_cm⁻¹": 795, "shift_cm⁻¹": -5.2}], "by_method_with_64_sites_and_one_k_point_cm⁻¹": {"r²SCAN": 793, "HSE06": 800, "PBEsol": 779, "RPBE": 794}, "methods'_range_as_%_of_their_mean": 2.7}, {"r²SCAN_wavenumber_cm⁻¹": 782, "degeneracy": 1, "lies": "7% above the host's phonon bands", "shares_of_its_kinetic_energy": {"B#6": 0.29, "B#5": 0.24, "B#4": 0.22, "Si#1": 0.17}, "moves_for_a_longest_of_1": {"Si#1": "-0.19 0.41 -0.18", "H#2": "-0.02 0.13 0.01", "B#3": "0.01 -0.11 0.01", "B#4": "-0.31 -0.38 0.72", "B#5": "0.77 -0.40 -0.31", "B#6": "0.46 -0.77 0.45"}, "changes_of_bonds_with_those_moves": {"Si#1–B#4": -1.08, "Si#1–B#5": -1.15, "Si#1–B#6": 1.46}, "isotopes_in_r²SCAN": [{"change": "³⁰Si in place of ²⁸Si at Si#1", "wavenumber_cm⁻¹": 778, "shift_cm⁻¹": -4.3}]}, {"r²SCAN_wavenumber_cm⁻¹": 750, "degeneracy": 1, "lies": "2% above the host's phonon bands, but so near them that the longest longitudinal optical waves, which the cell lacks, may reach it", "motion": "It's mostly a motion of other atoms, with under a tenth of its kinetic energy on H#2 and Si#1.", "shares_of_its_kinetic_energy": {"B#6": 0.35, "B#5": 0.13, "B#4": 0.12}, "moves_for_a_longest_of_1": {"Si#1": "-0.07 0.05 -0.08", "B#3": "-0.03 -0.11 -0.07", "B#4": "0.24 0.18 -0.49", "B#5": "-0.52 0.19 0.24", "B#6": "0.45 -0.79 0.42"}, "changes_of_bonds_with_those_moves": {"Si#1–B#4": 0.52, "Si#1–B#5": 0.55, "Si#1–B#6": 1.1}, "isotopes_in_r²SCAN": [{"change": "¹⁰B in place of ¹¹B at B#6", "wavenumber_cm⁻¹": 759, "shift_cm⁻¹": 9.5}]}, {"r²SCAN_wavenumber_cm⁻¹": 443, "degeneracy": 1, "lies": "in the gap between the host's phonon bands, from 324 to 615 cm⁻¹", "motion": "H#2 moves across its bonds to B#3 and Si#1: a bend, or wag.", "shares_of_its_kinetic_energy": {"H#2": 0.75, "As#7": 0.06, "B#5": 0.03, "Si#1": 0.02, "B#4": 0.02}, "moves_for_a_longest_of_1": {"H#2": "-0.70 0.01 0.71", "B#4": "-0.04 -0.04 0.00", "B#5": "0.00 0.04 0.04"}, "direction_of_H#2's_move": "1° from a ⟨110⟩ direction", "isotopes_in_r²SCAN": [{"change": "D in place of H at H#2", "no_value": "It then mixes with other modes, or no longer counts as local."}, {"change": "³⁰Si in place of ²⁸Si at Si#1", "wavenumber_cm⁻¹": 442, "shift_cm⁻¹": -0.3}]}, {"r²SCAN_wavenumber_cm⁻¹": 425, "degeneracy": 1, "lies": "in the gap between the host's phonon bands, from 324 to 615 cm⁻¹", "shares_of_its_kinetic_energy": {"B#3": 0.57, "H#2": 0.15, "As#8": 0.09, "Si#1": 0.06, "As#7": 0.02}, "moves_for_a_longest_of_1": {"Si#1": "0.09 0.05 0.07", "H#2": "0.63 -0.62 0.47", "B#3": "0.35 0.30 0.36", "B#6": "0.07 0.00 0.07", "As#8": "-0.06 0.01 -0.06"}, "changes_of_bonds_with_those_moves": {"Si#1–H#2": 0.11}, "isotopes_in_r²SCAN": [{"change": "D in place of H at H#2", "wavenumber_cm⁻¹": 399, "shift_cm⁻¹": -26.2, "ratio_of_H's_to_D's": 1.066}, {"change": "³⁰Si in place of ²⁸Si at Si#1", "wavenumber_cm⁻¹": 425, "shift_cm⁻¹": -0.9}, {"change": "¹⁰B in place of ¹¹B at B#3", "wavenumber_cm⁻¹": 437, "shift_cm⁻¹": 11.5}]}, {"r²SCAN_wavenumber_cm⁻¹": 358, "degeneracy": 1, "lies": "in the gap between the host's phonon bands, from 324 to 615 cm⁻¹", "shares_of_its_kinetic_energy": {"Si#1": 0.49, "As#9": 0.06, "B#6": 0.06, "B#4": 0.03}, "moves_for_a_longest_of_1": {"Si#1": "-0.18 0.93 -0.32", "H#2": "-0.14 0.48 0.06", "B#3": "0.05 0.07 0.04", "B#4": "0.13 0.25 -0.24", "B#5": "-0.16 0.22 0.08", "B#6": "-0.24 0.39 -0.27", "As#7": "-0.01 -0.06 -0.06", "As#8": "0.03 0.08 0.02", "As#9": "0.01 -0.16 0.15", "As#10": "-0.03 0.07 0.03", "As#11": "-0.01 0.06 0.01"}, "changes_of_bonds_with_those_moves": {"Si#1–H#2": 0.17, "Si#1–B#4": -0.24, "Si#1–B#5": -0.16, "Si#1–B#6": 0.36}, "direction_of_Si#1's_move": "21° from a ⟨100⟩ direction", "isotopes_in_r²SCAN": [{"change": "³⁰Si in place of ²⁸Si at Si#1", "wavenumber_cm⁻¹": 352, "shift_cm⁻¹": -5.8}]}, {"r²SCAN_wavenumber_cm⁻¹": 351, "degeneracy": 1, "lies": "in the gap between the host's phonon bands, from 324 to 615 cm⁻¹", "shares_of_its_kinetic_energy": {"Si#1": 0.45, "As#11": 0.09, "As#10": 0.08, "B#5": 0.05, "H#2": 0.04, "B#4": 0.04, "As#9": 0.03}, "moves_for_a_longest_of_1": {"Si#1": "0.45 -0.07 -0.42", "H#2": "-0.72 0.00 0.69", "B#3": "0.04 -0.01 -0.05", "B#4": "0.17 0.09 -0.22", "B#5": "0.25 -0.13 -0.18", "B#6": "0.07 -0.03 -0.04", "As#9": "0.04 -0.05 0.06", "As#10": "-0.11 0.02 0.12", "As#11": "-0.12 -0.04 0.11"}, "changes_of_bonds_with_those_moves": {"Si#1–B#4": -0.21, "Si#1–B#5": 0.23}, "direction_of_Si#1's_move": "7° from a ⟨110⟩ direction", "isotopes_in_r²SCAN": [{"change": "D in place of H at H#2", "no_value": "It then mixes with other modes, or no longer counts as local."}, {"change": "³⁰Si in place of ²⁸Si at Si#1", "wavenumber_cm⁻¹": 346, "shift_cm⁻¹": -5.2}]}], "light_atoms_in_r²SCAN": [{"atom": "H#2", "neighbours_Å": {"B#3": 1.222, "Si#1": 1.572}, "angle_between_them_°": 144, "principal_axes": [{"axis": "-0.61 -0.49 -0.62", "force_constant_eV/Å²": 24.2, "own_wavenumber_cm⁻¹": 2556, "quartiles_cm⁻¹": [2600, 2600, 2600]}, {"axis": "0.32 -0.87 0.38", "force_constant_eV/Å²": 3.0, "own_wavenumber_cm⁻¹": 900, "quartiles_cm⁻¹": [430, 1050, 1050]}, {"axis": "-0.72 0.03 0.69", "force_constant_eV/Å²": 0.67, "own_wavenumber_cm⁻¹": 425, "quartiles_cm⁻¹": [440, 440, 440]}], "harmonic_zero_point_energy_saved_by_D_meV": 68}, {"atom": "Si#1", "neighbours_Å": {"H#2": 1.572, "B#4": 1.98, "B#5": 1.981, "B#6": 2.002}, "principal_axes": [{"axis": "0.59 0.36 -0.72", "force_constant_eV/Å²": 22.5, "own_wavenumber_cm⁻¹": 467, "quartiles_cm⁻¹": [300, 350, 360]}, {"axis": "0.43 -0.90 -0.09", "force_constant_eV/Å²": 22.3, "own_wavenumber_cm⁻¹": 465, "quartiles_cm⁻¹": [300, 360, 360]}, {"axis": "0.68 0.26 0.69", "force_constant_eV/Å²": 15.0, "own_wavenumber_cm⁻¹": 382, "quartiles_cm⁻¹": [230, 290, 310]}]}], "bonds_by_method_with_64_sites_and_one_k_point_Å": {"H#2–B#3": {"r²SCAN": 1.215, "HSE06": 1.215, "PBEsol": 1.234, "RPBE": 1.22}, "Si#1–H#2": {"r²SCAN": 1.579, "HSE06": 1.585, "PBEsol": 1.609, "RPBE": 1.596}}, "host_crystal": {"primitive_cell_Å": ["2.3922 -2.3922 0.0000", "-2.3922 0.0000 -2.3922", "2.3922 2.3922 0.0000"], "supercell_matrices": {"64 sites": [[-2, 0, 2], [-2, 0, -2], [-2, -4, -2]]}}, "run_times": ["r²SCAN relaxation, force constants and local modes, in VASP, in the small cell, on a 2×2×2 k-mesh (65 atoms): 1,600 s on 32 vCPUs (AMD EPYC).", "r²SCAN relaxation and displacements, in VASP, in the small cell (65 atoms): 245 s on 16 vCPUs (AMD EPYC).", "HSE06 relaxation and displacements, in VASP, in the small cell (65 atoms): 410 s on 32 vCPUs (Intel Xeon).", "PBEsol relaxation and displacements, in VASP, in the small cell (65 atoms): 137 s on 16 vCPUs (Intel Xeon).", "RPBE relaxation and displacements, in VASP, in the small cell (65 atoms): 162 s on 16 vCPUs (AMD EPYC).", "r²SCAN single point at another spin, in VASP, in the small cell (65 atoms): 55 s on 16 vCPUs (AMD EPYC)."]}